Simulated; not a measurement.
{"series": "Single impacts of Ar at 25 eV on amorphous Si₃N₄, along the normal, aimed at point 2 of an evenly scattered sequence", "what_changes": "the surface's ending or coverage, and with it the atoms at the aim", "about": "These values are gathered from the members' own records, and the series may have further members that aren't given here. A pair of members is compared in the methods that have both. The methods disagree on it if two put it in opposite orders, each by more than any stated margin, and it's otherwise too close to tell if one is within that margin. Signs are counted likewise. A percentage is null where the mean size is within the margin. Agreement between methods doesn't show that they're right.", "quantities": [{"quantity": "the share of its energy that the projectile takes away, in %", "methods_and_checks": ["Each value is from one trajectory of a neutral atom into a slab at rest, by Born–Oppenheimer dynamics in VASP in the functional that is named. It hasn't been checked against measurements. The periodic cells are small, which can change what leaves and the damage. Such cells were tested against much larger ones with Ar, on a learned potential. Where either cell lost an atom off its top, both lost as many in about 70%. The counts of broken bonds differed by 28% of their mean. Bonds are judged by distance."], "members": [{"member": "a rearranged form of amorphous Si₃N₄ with F and NH", "note": "In r²SCAN: The Ar is reflected, and keeps 1.61 eV (6.4% of its energy). Nothing else leaves within 333 fs. No bond is left broken or new. Its own record lists a doubt.", "r²SCAN": 6.4}, {"member": "a rearranged form of amorphous Si₃N₄ with NH₂ and NH", "note": "In r²SCAN: The Ar is reflected, and keeps 3.48 eV (13.9% of its energy). Nothing else leaves within 243 fs. No bond is left broken or new.", "r²SCAN": 13.9}]}, {"quantity": "the projectile's greatest depth beneath the top layer of Si atoms, in Å", "methods_and_checks": ["Each value is from one trajectory of a neutral atom into a slab at rest, by Born–Oppenheimer dynamics in VASP in the functional that is named. It hasn't been checked against measurements. That layer's height is the one above which the slab at rest has about one such atom per 30 Å²."], "members": [{"member": "a rearranged form of amorphous Si₃N₄ with F and NH", "note": "Its highest Si, which is bonded to 3 N and 1 F, lies 0.5 Å above that layer, and its highest atom of any kind 2.0 Å. Its own record lists a doubt.", "r²SCAN": 1.2}, {"member": "a rearranged form of amorphous Si₃N₄ with NH₂ and NH", "note": "Its highest Si, which is bonded to 4 N, lies 1.3 Å above that layer, and its highest atom of any kind 3.6 Å.", "r²SCAN": -0.28}]}, {"quantity": "the greatest kinetic energy of any of the slab's atoms, in eV", "methods_and_checks": ["Each value is from one trajectory of a neutral atom into a slab at rest, by Born–Oppenheimer dynamics in VASP in the functional that is named. It hasn't been checked against measurements."], "members": [{"member": "a rearranged form of amorphous Si₃N₄ with F and NH", "note": "Its own record lists a doubt.", "r²SCAN": 5.47}, {"member": "a rearranged form of amorphous Si₃N₄ with NH₂ and NH", "r²SCAN": 3.28}]}, {"quantity": "the potential energy at the step with the greatest force on the projectile, in eV", "methods_and_checks": ["Single points in VASP on structures from one r²SCAN trajectory for each member, counted from the slab at rest and the projectile far away. All the methods share those structures, and what an impact leaves is partly chance, so their agreement doesn't make a jump between members a trend. No such energy has been checked against a measurement."], "members": [{"member": "a rearranged form of amorphous Si₃N₄ with F and NH", "note": "Its own record lists a doubt.", "r²SCAN": 8.04, "r²SCAN+rVV10": 7.87, "PBEsol": 7.47, "RPBE": 8.52}, {"member": "a rearranged form of amorphous Si₃N₄ with NH₂ and NH", "r²SCAN": 13.89, "r²SCAN+rVV10": 13.69, "PBEsol": 13.1, "RPBE": 14.51, "HSE06": 13.88}], "agreement": {"margin": 0.2, "all methods": {"on_each_member's_sign": {"agree": 2, "disagree": 0}, "on_each_pair's_order": {"agree": 1, "disagree": 0}}, "r²SCAN+rVV10 against r²SCAN": {"on_each_member's_sign": {"agree": 2, "disagree": 0}, "on_each_pair's_order": {"agree": 1, "disagree": 0}, "mean_difference": -0.185, "mean_absolute_difference_as_percent_of_the_mean_size": 1.7, "mean_absolute_difference_in_changes_between_members_as_percent_of_their_mean_size": 0.5}, "PBEsol against r²SCAN": {"on_each_member's_sign": {"agree": 2, "disagree": 0}, "on_each_pair's_order": {"agree": 1, "disagree": 0}, "mean_difference": -0.68, "mean_absolute_difference_as_percent_of_the_mean_size": 6.2, "mean_absolute_difference_in_changes_between_members_as_percent_of_their_mean_size": 3.8}, "RPBE against r²SCAN": {"on_each_member's_sign": {"agree": 2, "disagree": 0}, "on_each_pair's_order": {"agree": 1, "disagree": 0}, "mean_difference": 0.55, "mean_absolute_difference_as_percent_of_the_mean_size": 5.0, "mean_absolute_difference_in_changes_between_members_as_percent_of_their_mean_size": 2.4}}}]}